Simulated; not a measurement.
{"series": "Metals in borosilicate glass with four B to 15 Si", "what_changes": "the metal", "about": "These values are gathered from the members' own records, and the series may have further members that aren't given here. A pair of members is compared in the methods that have both. The methods disagree on it if two put it in opposite orders, each by more than any stated margin, and it's otherwise too close to tell if one is within that margin. Signs are counted likewise. A percentage is null where the mean size is within the margin. Agreement between methods doesn't show that they're right.", "quantities": [{"quantity": "the energy of solution from its own crystal, at the stablest charge with the Fermi level at mid-gap, in eV", "methods_and_checks": ["Plane-wave PAW DFT, at Γ, as means over one to four periodic amorphous cells. The cells were quenched by a learned potential, or built by bond switching with an assumed chemistry and annealed by one, and then relaxed by DFT. r²SCAN found the structures. The other methods are single points at its lowest sites and its one or two highest tops, and may themselves prefer others. DD-PBE0 is PBE0 with 1/ε∞ of exact exchange. The guest is one added atom, and a charge is the whole cell's. No energy of solution was checked against a measurement. Mid-gap is at another absolute energy in each film. A missed site leaves an energy too high, most often for a metal that reacts with the film."], "members": [{"member": "Li", "note": "Its charge is +1. r²SCAN's cells give -1.63 and -1.69.", "r²SCAN": -1.66, "r²SCAN+rVV10": -1.75, "PBEsol": -1.56}, {"member": "Be", "note": "Its charge is 0. r²SCAN's cells give 0.89 and 0.75. No lower charge than the stablest was tried.", "r²SCAN": 0.82, "r²SCAN+rVV10": 0.77, "PBEsol": 0.89}, {"member": "Na", "note": "Its charge is +1. r²SCAN's cells give -1.53 and -1.85.", "r²SCAN": -1.69, "r²SCAN+rVV10": -1.82, "PBEsol": -1.52}, {"member": "Mg", "note": "Its charge is +2. r²SCAN's cells give 0.22 and 0.19.", "r²SCAN": 0.2, "r²SCAN+rVV10": 0.0, "PBEsol": 0.3}, {"member": "Al", "note": "Its charge is +1. r²SCAN's cells give 1.22 and 1.47.", "r²SCAN": 1.34, "r²SCAN+rVV10": 1.19, "PBEsol": 1.37}, {"member": "K", "note": "Its charge is +1. r²SCAN's cells give -2.30 and -2.50.", "r²SCAN": -2.4, "r²SCAN+rVV10": -2.6, "PBEsol": -2.17}, {"member": "Ca", "note": "Its charge is +2. r²SCAN's cells give -1.34 and -1.90.", "r²SCAN": -1.62, "r²SCAN+rVV10": -1.86, "PBEsol": -1.43}, {"member": "Sc", "note": "Its charge is +1. r²SCAN's cells give -0.69 and -0.46.", "r²SCAN": -0.58, "r²SCAN+rVV10": -0.73, "PBEsol": -0.46}, {"member": "Ti", "note": "Its charge is +1 in r²SCAN and r²SCAN+rVV10; 0 in PBEsol. r²SCAN's cells give 1.58 and 1.47. No lower charge than the stablest was tried.", "r²SCAN": 1.52, "r²SCAN+rVV10": 1.4, "PBEsol": 1.8}, {"member": "V", "note": "Its charge is +1. r²SCAN's cells give 2.12 and 2.00.", "r²SCAN": 2.06, "r²SCAN+rVV10": 1.96, "PBEsol": 3.19}, {"member": "Cr", "note": "Its charge is +1. r²SCAN's cells give 1.75 and 1.69.", "r²SCAN": 1.72, "r²SCAN+rVV10": 1.65, "PBEsol": 2.89}, {"member": "Mn", "note": "Its charge is +1 in r²SCAN and r²SCAN+rVV10; 0 in PBEsol. r²SCAN's cells give 2.09 and 1.83. No lower charge than the stablest was tried.", "r²SCAN": 1.96, "r²SCAN+rVV10": 1.85, "PBEsol": 3.2}, {"member": "Fe", "note": "Its charge is +1. r²SCAN's cells give 2.89 and 2.89.", "r²SCAN": 2.89, "r²SCAN+rVV10": 2.82, "PBEsol": 3.79}, {"member": "Co", "note": "Its charge is +1. r²SCAN's cells give 2.67 and 2.66.", "r²SCAN": 2.66, "r²SCAN+rVV10": 2.6, "PBEsol": 3.7}, {"member": "Ni", "note": "Its charge is +1. r²SCAN's cells give 2.60 and 2.53.", "r²SCAN": 2.57, "r²SCAN+rVV10": 2.5, "PBEsol": 3.15}, {"member": "Cu", "note": "Its charge is +1. r²SCAN's cells give 2.05 and 2.13.", "r²SCAN": 2.09, "r²SCAN+rVV10": 2.04, "PBEsol": 2.27}, {"member": "Zn", "note": "Its charge is 0. r²SCAN's cells give 1.33 and 1.34. No lower charge than the stablest was tried.", "r²SCAN": 1.34, "r²SCAN+rVV10": 1.32, "PBEsol": 1.51}, {"member": "Ga", "note": "Its charge is +1. r²SCAN's cells give 1.21 and 0.93.", "r²SCAN": 1.07, "r²SCAN+rVV10": 0.94, "PBEsol": 1.04}, {"member": "Ge", "note": "Its charge is 0. r²SCAN's cells give 2.87 and 3.01. No lower charge than the stablest was tried.", "r²SCAN": 2.94, "r²SCAN+rVV10": 2.83, "PBEsol": 2.76}, {"member": "Rb", "note": "Its charge is +1. r²SCAN's cells give -2.37 and -2.53.", "r²SCAN": -2.45, "r²SCAN+rVV10": -2.69, "PBEsol": -2.19}, {"member": "Sr", "note": "Its charge is +2. r²SCAN's cells give -1.92 and -2.57.", "r²SCAN": -2.24, "r²SCAN+rVV10": -2.52, "PBEsol": -1.99}, {"member": "Y", "note": "Its charge is +1. r²SCAN's cells give -1.09 and -0.85.", "r²SCAN": -0.97, "r²SCAN+rVV10": -1.14, "PBEsol": -0.73}, {"member": "Zr", "note": "Its charge is 0. r²SCAN's cells give 1.56 and 1.38. The cells are too small for a higher charge, which may be stabler. No lower charge than the stablest was tried.", "r²SCAN": 1.47, "r²SCAN+rVV10": 1.37, "PBEsol": 1.51}, {"member": "Nb", "note": "Its charge is +1. r²SCAN's cells give 3.69 and 3.71.", "r²SCAN": 3.7, "r²SCAN+rVV10": 3.62, "PBEsol": 4.08}, {"member": "Mo", "note": "Its charge is +1. r²SCAN's cells give 4.42 and 4.21.", "r²SCAN": 4.31, "r²SCAN+rVV10": 4.27, "PBEsol": 5.63}, {"member": "Ru", "note": "Its charge is +1 in r²SCAN and r²SCAN+rVV10; 0 in PBEsol. r²SCAN's cells give 4.90 and 4.75.", "r²SCAN": 4.83, "r²SCAN+rVV10": 4.8, "PBEsol": 5.8}, {"member": "Rh", "note": "Its charge is +1 in r²SCAN and r²SCAN+rVV10; 0 in PBEsol. r²SCAN's cells give 3.91 and 3.79.", "r²SCAN": 3.85, "r²SCAN+rVV10": 3.82, "PBEsol": 4.37}, {"member": "Pd", "note": "Its charge is 0. r²SCAN's cells give 2.62 and 2.56.", "r²SCAN": 2.59, "r²SCAN+rVV10": 2.61, "PBEsol": 2.73}, {"member": "Ag", "note": "Its charge is +1. r²SCAN's cells give 1.95 and 1.76.", "r²SCAN": 1.85, "r²SCAN+rVV10": 1.79, "PBEsol": 2.24}, {"member": "Cd", "note": "Its charge is 0. r²SCAN's cells give 0.91 and 0.90. No lower charge than the stablest was tried.", "r²SCAN": 0.91, "r²SCAN+rVV10": 0.88, "PBEsol": 1.12}, {"member": "In", "note": "Its charge is +1. r²SCAN's cells give 0.59 and 0.41.", "r²SCAN": 0.5, "r²SCAN+rVV10": 0.36, "PBEsol": 0.69}, {"member": "Sn", "note": "Its charge is +1. r²SCAN's cells give 2.17 and 2.09.", "r²SCAN": 2.13, "r²SCAN+rVV10": 1.96, "PBEsol": 2.35}, {"member": "Sb", "note": "Its charge is 0. r²SCAN's cells give 2.47 and 2.41.", "r²SCAN": 2.44, "r²SCAN+rVV10": 2.34, "PBEsol": 3.07}, {"member": "Cs", "note": "Its charge is +1. r²SCAN's cells give -2.59 and -2.70.", "r²SCAN": -2.65, "r²SCAN+rVV10": -2.95, "PBEsol": -2.35}, {"member": "Ba", "note": "Its charge is +2. r²SCAN's cells give -2.55 and -3.02.", "r²SCAN": -2.79, "r²SCAN+rVV10": -3.1, "PBEsol": -2.43}, {"member": "La", "note": "Its charge is +1. r²SCAN's cells give -1.59 and -1.21.", "r²SCAN": -1.4, "r²SCAN+rVV10": -1.58, "PBEsol": -1.04}, {"member": "Hf", "note": "Its charge is 0. r²SCAN's cells give 1.49 and 1.19. No lower charge than the stablest was tried.", "r²SCAN": 1.34, "r²SCAN+rVV10": 1.25, "PBEsol": 1.41}, {"member": "Ta", "note": "Its charge is +1. r²SCAN's cells give 3.84 and 3.45.", "r²SCAN": 3.65, "r²SCAN+rVV10": 3.57, "PBEsol": 3.77}, {"member": "W", "note": "Its charge is 0. r²SCAN's cells give 5.96 and 4.78. No lower charge than the stablest was tried.", "r²SCAN": 5.37, "r²SCAN+rVV10": 5.39, "PBEsol": 5.69}, {"member": "Re", "note": "Its charge is 0. r²SCAN's cells give 6.29 and 6.34. No lower charge than the stablest was tried. Some have doubts on their site or state.", "r²SCAN": 6.32, "r²SCAN+rVV10": 6.38, "PBEsol": 6.69}, {"member": "Os", "note": "Its charge is 0. r²SCAN's cells give 6.38 and 6.12.", "r²SCAN": 6.25, "r²SCAN+rVV10": 6.32, "PBEsol": 6.75}, {"member": "Ir", "note": "Its charge is 0. r²SCAN's cells give 4.84 and 4.93.", "r²SCAN": 4.88, "r²SCAN+rVV10": 4.96, "PBEsol": 5.29}, {"member": "Pt", "note": "Its charge is 0. r²SCAN's cells give 3.42 and 3.43.", "r²SCAN": 3.43, "r²SCAN+rVV10": 3.48, "PBEsol": 3.6}, {"member": "Au", "note": "Its charge is +1. r²SCAN's cells give 3.08 and 3.03.", "r²SCAN": 3.06, "r²SCAN+rVV10": 3.04, "PBEsol": 3.25}, {"member": "Tl", "note": "Its charge is +1. r²SCAN's cells give 0.01 and -0.15.", "r²SCAN": -0.07, "r²SCAN+rVV10": -0.2, "PBEsol": 0.21}, {"member": "Pb", "note": "Its charge is +1. r²SCAN's cells give 1.58 and 1.58.", "r²SCAN": 1.58, "r²SCAN+rVV10": 1.41, "PBEsol": 1.97}, {"member": "Bi", "note": "Its charge is 0. r²SCAN's cells give 2.22 and 2.14.", "r²SCAN": 2.18, "r²SCAN+rVV10": 2.06, "PBEsol": 2.88}], "agreement": {"margin": 0.2, "all methods": {"on_each_member's_sign": {"agree": 45, "disagree": 0, "too_close_to_tell": 2}, "on_each_pair's_order": {"agree": 984, "disagree": 14, "too_close_to_tell": 83}}, "r²SCAN+rVV10 against r²SCAN": {"on_each_member's_sign": {"agree": 45, "disagree": 0, "too_close_to_tell": 2}, "on_each_pair's_order": {"agree": 1023, "disagree": 0, "too_close_to_tell": 58}, "mean_difference": -0.0998, "mean_absolute_difference_as_percent_of_the_mean_size": 4.7, "mean_absolute_difference_in_changes_between_members_as_percent_of_their_mean_size": 3.8}, "PBEsol against r²SCAN": {"on_each_member's_sign": {"agree": 45, "disagree": 0, "too_close_to_tell": 2}, "on_each_pair's_order": {"agree": 990, "disagree": 12, "too_close_to_tell": 79}, "mean_difference": 0.379, "mean_absolute_difference_as_percent_of_the_mean_size": 16.2, "mean_absolute_difference_in_changes_between_members_as_percent_of_their_mean_size": 13.7}}}, {"quantity": "the energy of solution from the free atom, at the stablest charge with the Fermi level at mid-gap, in eV", "methods_and_checks": ["Plane-wave PAW DFT, at Γ, as means over one to four periodic amorphous cells. The cells were quenched by a learned potential, or built by bond switching with an assumed chemistry and annealed by one, and then relaxed by DFT. r²SCAN found the structures. The other methods are single points at its lowest sites and its one or two highest tops, and may themselves prefer others. DD-PBE0 is PBE0 with 1/ε∞ of exact exchange. The guest is one added atom, and a charge is the whole cell's. No energy of solution was checked against a measurement. Mid-gap is at another absolute energy in each film. A missed site leaves an energy too high, most often for a metal that reacts with the film."], "members": [{"member": "Li", "note": "Its charge is +1. r²SCAN's cells give -3.20 and -3.27.", "r²SCAN": -3.23, "r²SCAN+rVV10": -3.37, "PBEsol": -3.23, "HSE06": -3.47, "DD-PBE0": -3.9}, {"member": "Be", "note": "Its charge is 0 in r²SCAN, r²SCAN+rVV10, PBEsol and HSE06; +2 in DD-PBE0. r²SCAN's cells give -2.91 and -3.05. No lower charge than the stablest was tried.", "r²SCAN": -2.98, "r²SCAN+rVV10": -3.11, "PBEsol": -3.09, "HSE06": -2.8, "DD-PBE0": -3.45}, {"member": "Na", "note": "Its charge is +1. r²SCAN's cells give -2.61 and -2.93.", "r²SCAN": -2.77, "r²SCAN+rVV10": -2.95, "PBEsol": -2.68, "HSE06": -2.91, "DD-PBE0": -3.32}, {"member": "Mg", "note": "Its charge is +2. r²SCAN's cells give -1.49 and -1.52.", "r²SCAN": -1.51, "r²SCAN+rVV10": -1.81, "PBEsol": -1.42, "HSE06": -1.75, "DD-PBE0": -2.62}, {"member": "Al", "note": "Its charge is +1. r²SCAN's cells give -2.37 and -2.12.", "r²SCAN": -2.24, "r²SCAN+rVV10": -2.55, "PBEsol": -2.44, "HSE06": -2.25, "DD-PBE0": -2.59}, {"member": "K", "note": "Its charge is +1. r²SCAN's cells give -3.15 and -3.35.", "r²SCAN": -3.25, "r²SCAN+rVV10": -3.52, "PBEsol": -3.1, "HSE06": -3.33, "DD-PBE0": -3.79}, {"member": "Ca", "note": "Its charge is +2. r²SCAN's cells give -3.44 and -4.00.", "r²SCAN": -3.72, "r²SCAN+rVV10": -4.09, "PBEsol": -3.54, "HSE06": -3.82, "DD-PBE0": -4.58}, {"member": "Sc", "note": "Its charge is +1 in r²SCAN, r²SCAN+rVV10, PBEsol and HSE06; +2 in DD-PBE0. r²SCAN's cells give -4.70 and -4.47.", "r²SCAN": -4.59, "r²SCAN+rVV10": -4.93, "PBEsol": -5.0, "HSE06": -4.32, "DD-PBE0": -4.42}, {"member": "Ti", "note": "Its charge is +1 in r²SCAN and r²SCAN+rVV10; 0 in PBEsol; +2 in HSE06 and DD-PBE0. r²SCAN's cells give -3.07 and -3.17. No lower charge than the stablest was tried.", "r²SCAN": -3.12, "r²SCAN+rVV10": -3.47, "PBEsol": -4.02, "HSE06": -3.33, "DD-PBE0": -4.09}, {"member": "V", "note": "Its charge is +1 in r²SCAN, r²SCAN+rVV10 and PBEsol; +2 in HSE06 and DD-PBE0. r²SCAN's cells give -2.52 and -2.65.", "r²SCAN": -2.59, "r²SCAN+rVV10": -2.95, "PBEsol": -2.78, "HSE06": -2.61, "DD-PBE0": -3.65}, {"member": "Cr", "note": "Its charge is +1. r²SCAN's cells give -1.73 and -1.80.", "r²SCAN": -1.77, "r²SCAN+rVV10": -2.1, "PBEsol": -1.85, "HSE06": -1.85, "DD-PBE0": -2.31}, {"member": "Mn", "note": "Its charge is +1 in r²SCAN, r²SCAN+rVV10 and HSE06; 0 in PBEsol; +2 in DD-PBE0. r²SCAN's cells give -1.13 and -1.39. No lower charge than the stablest was tried.", "r²SCAN": -1.26, "r²SCAN+rVV10": -1.6, "PBEsol": -1.35, "HSE06": -1.09, "DD-PBE0": -1.92}, {"member": "Fe", "note": "Its charge is +1 in r²SCAN, r²SCAN+rVV10, PBEsol and HSE06; +2 in DD-PBE0. r²SCAN's cells give -1.73 and -1.74.", "r²SCAN": -1.74, "r²SCAN+rVV10": -2.06, "PBEsol": -1.87, "HSE06": -1.51, "DD-PBE0": -1.83}, {"member": "Co", "note": "Its charge is +1. r²SCAN's cells give -1.96 and -1.97.", "r²SCAN": -1.97, "r²SCAN+rVV10": -2.29, "PBEsol": -2.12, "HSE06": -1.7, "DD-PBE0": -1.72}, {"member": "Ni", "note": "Its charge is +1. r²SCAN's cells give -1.99 and -2.06.", "r²SCAN": -2.02, "r²SCAN+rVV10": -2.35, "PBEsol": -2.31, "HSE06": -1.97, "DD-PBE0": -2.01}, {"member": "Cu", "note": "Its charge is +1. r²SCAN's cells give -1.85 and -1.77.", "r²SCAN": -1.81, "r²SCAN+rVV10": -2.1, "PBEsol": -1.81, "HSE06": -1.69, "DD-PBE0": -2.11}, {"member": "Zn", "note": "Its charge is 0. r²SCAN's cells give -0.14 and -0.13. No lower charge than the stablest was tried.", "r²SCAN": -0.14, "r²SCAN+rVV10": -0.37, "PBEsol": -0.08, "HSE06": 0.02, "DD-PBE0": 0.04}, {"member": "Ga", "note": "Its charge is +1. r²SCAN's cells give -1.63 and -1.91.", "r²SCAN": -1.77, "r²SCAN+rVV10": -2.09, "PBEsol": -2.02, "HSE06": -1.95, "DD-PBE0": -2.27}, {"member": "Ge", "note": "Its charge is 0 in r²SCAN, r²SCAN+rVV10 and PBEsol; +1 in HSE06 and DD-PBE0. r²SCAN's cells give -1.01 and -0.86. No lower charge than the stablest was tried.", "r²SCAN": -0.94, "r²SCAN+rVV10": -1.23, "PBEsol": -1.39, "HSE06": -0.96, "DD-PBE0": -1.26}, {"member": "Rb", "note": "Its charge is +1. r²SCAN's cells give -3.11 and -3.27.", "r²SCAN": -3.19, "r²SCAN+rVV10": -3.52, "PBEsol": -3.02, "HSE06": -3.23, "DD-PBE0": -3.69}, {"member": "Sr", "note": "Its charge is +2. r²SCAN's cells give -3.75 and -4.40.", "r²SCAN": -4.07, "r²SCAN+rVV10": -4.49, "PBEsol": -3.8, "HSE06": -4.17, "DD-PBE0": -5.02}, {"member": "Y", "note": "Its charge is +1. r²SCAN's cells give -5.20 and -4.96.", "r²SCAN": -5.08, "r²SCAN+rVV10": -5.47, "PBEsol": -5.34, "HSE06": -5.04, "DD-PBE0": -5.37}, {"member": "Zr", "note": "Its charge is 0 in r²SCAN, r²SCAN+rVV10 and PBEsol; +1 in HSE06; +2 in DD-PBE0. r²SCAN's cells give -4.11 and -4.29. The cells are too small for a higher charge, which may be stabler. No lower charge than the stablest was tried.", "r²SCAN": -4.2, "r²SCAN+rVV10": -4.59, "PBEsol": -5.27, "HSE06": -4.23, "DD-PBE0": -4.4}, {"member": "Nb", "note": "Its charge is +1 in r²SCAN, r²SCAN+rVV10, PBEsol and HSE06; +2 in DD-PBE0. r²SCAN's cells give -2.73 and -2.71.", "r²SCAN": -2.72, "r²SCAN+rVV10": -3.14, "PBEsol": -3.62, "HSE06": -2.8, "DD-PBE0": -3.27}, {"member": "Mo", "note": "Its charge is +1. r²SCAN's cells give -1.20 and -1.40.", "r²SCAN": -1.3, "r²SCAN+rVV10": -1.72, "PBEsol": -1.48, "HSE06": -1.38, "DD-PBE0": -1.83}, {"member": "Ru", "note": "Its charge is +1 in r²SCAN, r²SCAN+rVV10, HSE06 and DD-PBE0; 0 in PBEsol. r²SCAN's cells give -1.37 and -1.52.", "r²SCAN": -1.45, "r²SCAN+rVV10": -1.87, "PBEsol": -1.96, "HSE06": -1.34, "DD-PBE0": -1.82}, {"member": "Rh", "note": "Its charge is +1 in r²SCAN, r²SCAN+rVV10, HSE06 and DD-PBE0; 0 in PBEsol. r²SCAN's cells give -1.50 and -1.62.", "r²SCAN": -1.56, "r²SCAN+rVV10": -1.96, "PBEsol": -2.3, "HSE06": -1.41, "DD-PBE0": -1.9}, {"member": "Pd", "note": "Its charge is 0 in r²SCAN, r²SCAN+rVV10, PBEsol and HSE06; +1 in DD-PBE0. r²SCAN's cells give -1.48 and -1.53.", "r²SCAN": -1.5, "r²SCAN+rVV10": -1.83, "PBEsol": -1.71, "HSE06": -0.64, "DD-PBE0": -1.15}, {"member": "Ag", "note": "Its charge is +1. r²SCAN's cells give -0.92 and -1.12.", "r²SCAN": -1.02, "r²SCAN+rVV10": -1.38, "PBEsol": -0.85, "HSE06": -0.91, "DD-PBE0": -1.44}, {"member": "Cd", "note": "Its charge is 0. r²SCAN's cells give -0.16 and -0.17. No lower charge than the stablest was tried.", "r²SCAN": -0.16, "r²SCAN+rVV10": -0.45, "PBEsol": -0.07, "HSE06": 0.05, "DD-PBE0": 0.07}, {"member": "In", "note": "Its charge is +1. r²SCAN's cells give -1.81 and -1.99.", "r²SCAN": -1.9, "r²SCAN+rVV10": -2.28, "PBEsol": -2.04, "HSE06": -1.98, "DD-PBE0": -2.29}, {"member": "Sn", "note": "Its charge is +1. r²SCAN's cells give -0.96 and -1.04.", "r²SCAN": -1.0, "r²SCAN+rVV10": -1.43, "PBEsol": -1.22, "HSE06": -1.04, "DD-PBE0": -1.34}, {"member": "Sb", "note": "Its charge is 0. r²SCAN's cells give -0.07 and -0.13.", "r²SCAN": -0.1, "r²SCAN+rVV10": -0.45, "PBEsol": -0.03, "HSE06": 0.13, "DD-PBE0": 0.13}, {"member": "Cs", "note": "Its charge is +1. r²SCAN's cells give -3.26 and -3.37.", "r²SCAN": -3.32, "r²SCAN+rVV10": -3.72, "PBEsol": -3.12, "HSE06": -3.33, "DD-PBE0": -3.81}, {"member": "Ba", "note": "Its charge is +2. r²SCAN's cells give -4.57 and -5.04.", "r²SCAN": -4.8, "r²SCAN+rVV10": -5.29, "PBEsol": -4.55, "HSE06": -4.9, "DD-PBE0": -5.82}, {"member": "La", "note": "Its charge is +1. r²SCAN's cells give -5.52 and -5.13.", "r²SCAN": -5.33, "r²SCAN+rVV10": -5.79, "PBEsol": -5.79, "HSE06": -5.31, "DD-PBE0": -5.49}, {"member": "Hf", "note": "Its charge is 0 in r²SCAN, r²SCAN+rVV10, PBEsol and HSE06; +2 in DD-PBE0. r²SCAN's cells give -4.87 and -5.17. No lower charge than the stablest was tried.", "r²SCAN": -5.02, "r²SCAN+rVV10": -5.44, "PBEsol": -5.65, "HSE06": -4.56, "DD-PBE0": -4.93}, {"member": "Ta", "note": "Its charge is +1. r²SCAN's cells give -4.07 and -4.47.", "r²SCAN": -4.27, "r²SCAN+rVV10": -4.74, "PBEsol": -5.16, "HSE06": -4.01, "DD-PBE0": -3.9}, {"member": "W", "note": "Its charge is 0 in r²SCAN, r²SCAN+rVV10, PBEsol and HSE06; +2 in DD-PBE0. r²SCAN's cells give -1.96 and -3.15. No lower charge than the stablest was tried.", "r²SCAN": -2.55, "r²SCAN+rVV10": -2.96, "PBEsol": -3.46, "HSE06": -2.03, "DD-PBE0": -1.63}, {"member": "Re", "note": "Its charge is 0 in r²SCAN, r²SCAN+rVV10 and PBEsol; +1 in HSE06; +2 in DD-PBE0. r²SCAN's cells give -1.21 and -1.16. No lower charge than the stablest was tried. Some have doubts on their site or state.", "r²SCAN": -1.19, "r²SCAN+rVV10": -1.58, "PBEsol": -2.1, "HSE06": -0.51, "DD-PBE0": -0.46}, {"member": "Os", "note": "Its charge is 0 in r²SCAN, r²SCAN+rVV10, PBEsol and HSE06; +1 in DD-PBE0. r²SCAN's cells give -1.71 and -1.96.", "r²SCAN": -1.83, "r²SCAN+rVV10": -2.24, "PBEsol": -2.71, "HSE06": -1.21, "DD-PBE0": -0.89}, {"member": "Ir", "note": "Its charge is 0. r²SCAN's cells give -2.27 and -2.18.", "r²SCAN": -2.22, "r²SCAN+rVV10": -2.62, "PBEsol": -3.08, "HSE06": -1.63, "DD-PBE0": -1.23}, {"member": "Pt", "note": "Its charge is 0 in r²SCAN, r²SCAN+rVV10, PBEsol and HSE06; +1 in DD-PBE0. r²SCAN's cells give -2.25 and -2.23.", "r²SCAN": -2.24, "r²SCAN+rVV10": -2.63, "PBEsol": -2.81, "HSE06": -1.56, "DD-PBE0": -1.39}, {"member": "Au", "note": "Its charge is +1. r²SCAN's cells give -0.34 and -0.39.", "r²SCAN": -0.37, "r²SCAN+rVV10": -0.78, "PBEsol": -0.49, "HSE06": -0.23, "DD-PBE0": -0.66}, {"member": "Tl", "note": "Its charge is +1. r²SCAN's cells give -2.07 and -2.23.", "r²SCAN": -2.15, "r²SCAN+rVV10": -2.55, "PBEsol": -2.17, "HSE06": -2.17, "DD-PBE0": -2.5}, {"member": "Pb", "note": "Its charge is +1. r²SCAN's cells give -1.24 and -1.24.", "r²SCAN": -1.24, "r²SCAN+rVV10": -1.69, "PBEsol": -1.37, "HSE06": -1.22, "DD-PBE0": -1.54}, {"member": "Bi", "note": "Its charge is 0 in r²SCAN, r²SCAN+rVV10, PBEsol and HSE06; +1 in DD-PBE0. r²SCAN's cells give -0.06 and -0.14.", "r²SCAN": -0.1, "r²SCAN+rVV10": -0.48, "PBEsol": -0.02, "HSE06": 0.16, "DD-PBE0": 0.04}], "agreement": {"margin": 0.2, "all methods": {"on_each_member's_sign": {"agree": 43, "disagree": 0, "too_close_to_tell": 4}, "on_each_pair's_order": {"agree": 806, "disagree": 126, "too_close_to_tell": 149}}, "r²SCAN+rVV10 against r²SCAN": {"on_each_member's_sign": {"agree": 43, "disagree": 0, "too_close_to_tell": 4}, "on_each_pair's_order": {"agree": 984, "disagree": 0, "too_close_to_tell": 97}, "mean_difference": -0.356, "mean_absolute_difference_as_percent_of_the_mean_size": 15.3, "mean_absolute_difference_in_changes_between_members_as_percent_of_their_mean_size": 5.3}, "PBEsol against r²SCAN": {"on_each_member's_sign": {"agree": 43, "disagree": 0, "too_close_to_tell": 4}, "on_each_pair's_order": {"agree": 919, "disagree": 30, "too_close_to_tell": 132}, "mean_difference": -0.255, "mean_absolute_difference_as_percent_of_the_mean_size": 14.4, "mean_absolute_difference_in_changes_between_members_as_percent_of_their_mean_size": 26.8}, "HSE06 against r²SCAN": {"on_each_member's_sign": {"agree": 43, "disagree": 0, "too_close_to_tell": 4}, "on_each_pair's_order": {"agree": 939, "disagree": 17, "too_close_to_tell": 125}, "mean_difference": 0.117, "mean_absolute_difference_as_percent_of_the_mean_size": 8.5, "mean_absolute_difference_in_changes_between_members_as_percent_of_their_mean_size": 17.7}, "DD-PBE0 against r²SCAN": {"on_each_member's_sign": {"agree": 43, "disagree": 0, "too_close_to_tell": 4}, "on_each_pair's_order": {"agree": 885, "disagree": 63, "too_close_to_tell": 133}, "mean_difference": -0.213, "mean_absolute_difference_as_percent_of_the_mean_size": 21.0, "mean_absolute_difference_in_changes_between_members_as_percent_of_their_mean_size": 37.3}}}]}